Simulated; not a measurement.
{"formula": "TiPdCu", "space_group": "I4mm", "property": "orbital make-up of the electronic states", "method": {"name": "r²SCAN, with Löwdin's projections of the states", "program": "our DFT code", "known_error": "In our tests on 61 crystals, our DFT code and VASP agreed within 0.05 eV on a centre and 1 point on a share nine times in ten, but another choice of orbitals often changes a share by 10 to 60% of itself, and typically moves a centre by 0.1 eV, or by 0.3 for an early metal's d and 0.7 for a metal's p."}, "notes": ["Our DFT code projects the states on free atoms' orbitals, made orthogonal by Löwdin's method, and our own script averages over energy, so counts and shares are approximate.", "A shell's centre is the mean energy of the middle 80% of its filled states, over all its element's atoms, and its marks are the means around their 10% and 90% points. Its count includes its share of the bonds, so a formally empty shell has one too.", "Energies are from the Fermi level, and states are counted down to −12 eV, or −17 for Ti 3d. A shell may have gaps between its marks, so its centre is a mean and needn't be a level. Weight in a distant band can pull a mark far out, and the centre too.", "Densities of states are of both spins, and are converged to about 5%, except beside narrow peaks and in dips. Those at the Fermi level are averaged over about 0.1 eV, so beside a steep edge they take in its tail.", "The rest of the states lies in shells that aren't named, such as most elements' outer s, or in no orbital, as between the atoms. Most metals' empty p shells aren't projected on, so their neighbours' counts and shares take in part of that weight."], "caution": "The crystal's structure or ground state is in some doubt; see the notes after the results.", "values": {"filled_shells": {"Ti 3d": {"electrons_per_atom": 2.8, "centre_eV": -2.3, "lower_mark_eV": -4.9, "upper_mark_eV": -0.4}, "Pd 4d": {"electrons_per_atom": 9.2, "centre_eV": -3.83, "lower_mark_eV": -5.2, "upper_mark_eV": -2.1}, "Cu 3d": {"electrons_per_atom": 9.7, "centre_eV": -3.34, "lower_mark_eV": -4.6, "upper_mark_eV": -2.3}}, "states_at_the_fermi_level_per_eV_per_atom": 0.52, "mean_states_per_eV_per_atom_in_ranges_from_the_fermi_level": {"−1.5 to 0 eV": 0.55, "−0.3 to 0 eV": 0.42, "0 to 0.3 eV": 0.59, "0 to 1.5 eV": 1.05}, "shares_at_the_fermi_level_percent": {"Ti 3d": 62, "Pd 4d": 10, "Cu 3d": 4, "the rest": 24}, "states_at_the_fermi_level_per_eV_per_atom_of_its_element": {"Ti 3d": 0.98, "Pd 4d": 0.15, "Cu 3d": 0.062}}, "structure": {"cell": {"a": 3.236, "c": 8.136}, "sites": [["Ti", "2a", 0, 0, 0], ["Pd", "2a", 0, 0, 0.3342], ["Cu", "2a", 0, 0, 0.6641]], "relaxed_in": "r²SCAN", "starting_structure": "a guess, made by putting other elements into another crystal's structure, and relaxing or resizing it with learned potentials"}, "ground_state": {"method": "r²SCAN", "program": "our DFT code", "energy_above_hull_meV_per_atom": 13, "magnetic_order": "none"}, "notes_on_the_results": {"notes": ["Within 1.5 eV of the Fermi level the density of states, per eV and atom and averaged over about 0.1 eV, is highest (2.14) at +1.30 eV. Within 1.5 eV of the Fermi level it is lowest (0.33) at −0.40 eV.", "The remaining notes are on the crystal's structure and ground state.", "The crystal lies 13 meV per atom above another structure of this formula, one built by analogy with a form of TiPdSi, in space group Pnma."]}, "run_times": {"this_property": ["Our DFT code, r²SCAN single point with density of states (3 atoms, 12×12×12 k-mesh, 22×22×22 k-mesh for the density of states): 44 s on 4 vCPUs (AMD EPYC)."]}}